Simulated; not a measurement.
{"property": "nucleation of a metal on a surface: a small cluster, flat against heaped", "metal": "Mo", "atoms": 4, "substrate": "bare tetragonal W₂N(001), of the β-Mo₂N type", "series": ["Mo clusters on bare tetragonal W₂N(001), of the β-Mo₂N type, by the number of atoms", "Clusters of 4 atoms on bare tetragonal W₂N(001), of the β-Mo₂N type, by the metal", "Clusters of 4 Mo atoms, by the substrate"], "slab": "The slab was cut from the bulk crystal, with 4 atomic layers. The lowest 2 are held at the bulk's places. Its cell has 96 atoms. This ordered crystal is a model of the cubic phase, whose N atoms are disordered. So a structure in which the slab's atoms have moved far can count some of that gain as binding.", "method": "Plane-wave PAW DFT, with a dipole correction, a 3×3 k-mesh and 0.15 eV of Gaussian smearing, from which the energies are extrapolated to none. PBEsol (cutoff 510 eV) chose the structures. r²SCAN+rVV10 (510 eV) and RPBE (510 eV) relaxed those again wherever they give a value, with no wider search. All are on r²SCAN+rVV10's lattice. In the DFT code each final energy had a search for lower electronic states with collinear spins, which doesn't try every magnetic order. There is no spin–orbit, zero-point or thermal term, and no vibrations were calculated. The free atom is in each method's lowest state, which needn't be the real atom's.", "search": "The learned potentials PET-MAD-S v1.6.0 and PET-OMat-S v1.0.0 (with D3) and a third one relaxed 466 random, grown and altered starts, and any that split or came within 4.3 Å of its periodic image was dropped. PBEsol at 450 eV on a 2×2 k-mesh shifted off Γ began to relax 20 of their low structures, and went on with 9, of which 3 had the full settings. A potential also chose some of the relaxations' steps, but every structure here ends on DFT's own forces (at most 0.06 eV/Å, or 0.08 in the other relaxed methods).", "definitions": "A cluster is heaped if an atom sits on top of others, or stands over 1.2 Å above one and clearly further from the slab, so an upright one counts. Any other is called flat, and can be tilted, puckered or even three-dimensional. Either may be a saddle. One under which a bond of the slab has parted counts apart, as reacted. Reactions, alloying and defects weren't searched for. But for their difference, the energies are of the lower of flat and heaped, and a positive binding is a gain.", "known_errors": "This method missed our own marks against measurements. In r²SCAN+rVV10, dimers' binding on metals had a median error of 47% (0.09 eV; always guessing the measured median gives 34%), too strong in 6 of 14, with the right sign in 10 of 11 changes over 0.1 eV. Lone atoms' binding, nearly all on metals, had a median error of 26% (0.53 eV; always guessing the measured median gives 15%), too strong in 21 of 26, with the right sign in 48 of 62 changes over 0.1 eV. Whether the flat cluster of six is the lower gave the observed wetting in 50 of 59 pairs, and wrongly said 'wets' in 9 and 'does not wet' in 0, while guessing that metals alone are wetted gets 50. No nitride, silica or passivated face was among these. A search of twice the effort from another seed, on 25 random pairs of this sort, ended over 0.1 eV lower for 8 of 129 structures and as much higher for 1 (by at most 1.2 eV, or 11% of that one's binding against free atoms). It found 6 forms that the first hadn't, and missed 3. With a denser mesh (and a metal one layer thicker) or a wider sheet, the binding per atom of 12 clusters of four against free atoms moved by at most 0.09 eV (2%). Heaped less flat moved by at most 0.11 eV (10% of its mean size), but for one case whose new search missed the lowest heap, by 2.0 eV.", "doubts": ["Some of these results are doubtful; see the notes after them."], "energies_eV": {"heaped less flat, for the whole cluster (positive if flat is lower)": {"PBEsol": 1.75, "r²SCAN+rVV10": 1.7, "RPBE": 1.27}, "binding per atom, against lone adatoms": {"PBEsol": 0.71, "r²SCAN+rVV10": 0.67, "RPBE": 0.67}, "binding of the last atom, against a lone adatom": {"PBEsol": 1.28, "r²SCAN+rVV10": 1.06, "RPBE": 1.32}, "energy per atom over the bulk metal": {"PBEsol": 1.16, "r²SCAN+rVV10": 1.15, "RPBE": 1.15}, "binding per atom, against free atoms": {"PBEsol": 5.96, "r²SCAN+rVV10": 4.84, "RPBE": 4.5}, "binding against two clusters, of 2 and 2 atoms": {"PBEsol": 2.05, "r²SCAN+rVV10": 1.77, "RPBE": 1.8}}, "agreement_on_the_sign": {"heaped less flat, for the whole cluster (positive if flat is lower)": "all 3 methods agree", "binding per atom, against lone adatoms": "all 3 methods agree"}, "reacted_over_the_lowest_intact_in_PBEsol_eV": -1.96, "structures_in_PBEsol": {"surface_cell_ang": [[12.1, 0.0], [0.0, 12.1]], "flat": {"shape": "planar", "raised_atoms": 0, "distances_between_neighbours_ang": [2.42, 2.42, 2.42, 2.42, 3.15], "each_atom's_nearest_in_the_slab_ang": ["W 2.68, W 2.69, W 2.69, W 3.02", "W 2.68, W 2.68, W 2.69, W 3.02", "N 2.09", "N 2.09"], "heights_over_the_clean_slab's_highest_atom_but_H_ang": [1.48, 1.48, 1.7, 1.7], "largest_move_of_a_slab_atom_but_H_ang": 0.3, "bader_charge_e": 0.39, "atoms'_Hirshfeld_moments_muB": [0.0, 0.0, 0.0, 0.0], "moment_of_the_cell_muB": 0.0, "work_function_eV": 4.17, "binding_within_the_cluster_lifted_off_and_frozen_eV": 10.48, "binding_of_that_frozen_cluster_to_the_slab_eV": 13.36, "distance_to_its_periodic_image_ang": 9.7, "atoms_from_its_middle_ang": ["Mo -1.29 -1.29 -0.11", "Mo 1.29 1.29 -0.11", "Mo 1.11 -1.11 0.11", "Mo -1.11 1.11 0.11"], "nearest_slab_atoms_ang": ["N -1.55 1.55 -1.88", "N 1.55 -1.55 -1.88", "W -0.15 -3.05 -1.79", "W 3.05 0.15 -1.79", "W 0.15 3.05 -1.79", "W -3.05 -0.15 -1.79", "W 0.00 0.00 -2.08", "W -3.02 -3.02 -1.88", "W 3.02 3.02 -1.88", "W -3.02 3.02 -1.94", "W 3.02 -3.02 -1.94"]}, "heaped": {"shape": "three-dimensional", "raised_atoms": 1, "distances_between_neighbours_ang": [2.34, 2.42, 2.43, 2.57, 2.57, 3.09], "each_atom's_nearest_in_the_slab_ang": ["W 2.50, W 2.73, W 2.83", "N 2.09", "W 2.50, W 2.73, W 2.83", "W 3.82"], "heights_over_the_clean_slab's_highest_atom_but_H_ang": [1.55, 1.66, 1.55, 3.37], "largest_move_of_a_slab_atom_but_H_ang": 0.42, "bader_charge_e": 0.4, "atoms'_Hirshfeld_moments_muB": [0.0, 0.0, 0.0, 0.0], "moment_of_the_cell_muB": 0.0, "work_function_eV": 4.0, "binding_within_the_cluster_lifted_off_and_frozen_eV": 10.29, "binding_of_that_frozen_cluster_to_the_slab_eV": 11.79, "distance_to_its_periodic_image_ang": 9.6, "atoms_from_its_middle_ang": ["Mo 0.65 1.53 -0.48", "Mo 1.01 -1.01 -0.37", "Mo -1.53 -0.65 -0.48", "Mo -0.13 0.12 1.34"], "nearest_slab_atoms_ang": ["N 1.04 -1.04 -2.46", "W -0.45 0.45 -2.45", "W -0.67 -2.58 -2.20", "W 2.58 0.67 -2.20", "W -3.45 0.46 -2.25", "W -0.45 3.46 -2.25", "W 2.54 -2.53 -2.41", "W -3.50 -2.45 -2.31", "W 2.45 3.51 -2.31", "N -2.14 2.15 -2.16"]}, "reacted": {"shape": "planar", "distances_between_neighbours_ang": [2.45, 2.45, 2.67, 2.67], "each_atom's_nearest_in_the_slab_ang": ["N 1.93", "N 1.93", "W 2.60, W 2.60, W 2.75, W 2.78", "W 2.55, W 2.74, W 2.74"], "heights_over_the_clean_slab's_highest_atom_but_H_ang": [1.39, 1.39, 1.35, 1.3], "slab_bonds_parted": {"N–W": 6}, "largest_move_of_a_slab_atom_but_H_ang": 1.92, "bader_charge_e": 0.58, "atoms'_Hirshfeld_moments_muB": [0.0, 0.0, 0.0, 0.0], "moment_of_the_cell_muB": 0.0, "work_function_eV": 4.11, "distance_to_its_periodic_image_ang": 9.4, "atoms_from_its_middle_ang": ["Mo -1.20 1.30 0.03", "Mo 1.30 -1.20 0.03", "Mo -1.36 -1.36 -0.01", "Mo 1.26 1.26 -0.06"], "nearest_slab_atoms_ang": ["N -1.55 3.18 -0.27", "N 3.18 -1.55 -0.27", "W 0.05 0.05 -1.95", "W -0.02 -2.95 -1.56", "W -2.95 -0.02 -1.56", "W 0.09 3.24 -1.54", "W 3.24 0.09 -1.54", "W -2.94 -2.94 -1.62", "W 3.06 3.06 -1.61", "W -2.90 3.20 -1.64", "W 3.20 -2.90 -1.65", "W 1.69 1.69 -3.36"]}}, "lone_adatom": {"binding_against_the_free_atom_eV": {"PBEsol": 5.24, "r²SCAN+rVV10": 4.17, "RPBE": 3.82}, "in_PBEsol": {"each_atom's_nearest_in_the_slab_ang": ["W 2.53, W 2.53, W 2.61, W 2.61"], "heights_over_the_clean_slab's_highest_atom_but_H_ang": [1.26], "largest_move_of_a_slab_atom_but_H_ang": 0.11, "bader_charge_e": -0.08, "atoms'_Hirshfeld_moments_muB": [0.0], "moment_of_the_cell_muB": 0.0, "work_function_eV": 3.77}}, "free_atom's_unpaired_electrons": {"PBEsol": 6.0, "r²SCAN+rVV10": 6.0, "RPBE": 6.0}, "bulk_metal_cohesive_energy_eV": {"PBEsol": 7.12, "r²SCAN+rVV10": 5.99, "RPBE": 5.65}, "clean_slab_in_PBEsol": {"work_function_eV": 4.0}, "other_runs": "Those of the lone adatom, the clean slab and the other references are in this pair's record of two atoms, and each smaller cluster's in its own.", "notes_on_the_results": {"doubts": ["With 1, 2, 3 and 4 Mo a reacted structure lies lower in PBEsol, so the intact ones that the energies use are only metastable.", "The clean slab is magnetic in r²SCAN+rVV10, which may be an artefact, and the energies there include whatever of that magnetism the metal quenches."]}, "run_times": ["relaxations with a learned potential, and not DFT, 5 runs (100 atoms): 1 to 12 s each on one shared H100.", "search for a cluster's structures on the learned potential PET-MAD-S v1.6.0 (100 atoms): 548 s on 8 vCPUs (Intel Xeon).", "search for a cluster's structures on the learned potential PET-OMat-S v1.0.0 (100 atoms): 684 s on 8 vCPUs (AMD EPYC).", "PBEsol points of a first look at a cluster, in the DFT code, 7 runs (100 atoms): 137 to 435 s each on 16 vCPUs (AMD EPYC, Intel Xeon).", "PBEsol points of a first look at a cluster (first steps chosen on PET-MAD-S v1.6.0, corrected to them), in the DFT code, 8 runs (100 atoms): 133 to 357 s each on 16 vCPUs (AMD EPYC, Intel Xeon).", "PBEsol points of a first look at a cluster (first steps chosen on PET-OMat-S v1.0.0, corrected to them), in the DFT code, 5 runs (100 atoms): 149 to 349 s each on 16 vCPUs (AMD EPYC, Intel Xeon).", "PBEsol points that relax a cluster (first steps chosen on PET-OMat-S v1.0.0, corrected to them), in the DFT code, 3 runs (100 atoms): 161 to 200 s each on 8 vCPUs (AMD EPYC, Intel Xeon).", "PBEsol points that relax a cluster (first steps chosen on PET-MAD-S v1.6.0, corrected to them), in the DFT code, 5 runs (100 atoms): 248 to 669 s each on 8 vCPUs (AMD EPYC, Intel Xeon).", "PBEsol points that relax a cluster, in the DFT code (100 atoms): 185 s on 8 vCPUs (Intel Xeon).", "PBEsol points that relax a cluster, with the search for lower states (first steps chosen on PET-MAD-S v1.6.0, corrected to them), in the DFT code, 2 runs (100 atoms): 682 to 716 s each on 32 vCPUs (AMD EPYC, Intel Xeon).", "PBEsol points that relax a cluster, with the search for lower states (first steps chosen on PET-OMat-S v1.0.0, corrected to them), in the DFT code (100 atoms): 499 s on 32 vCPUs (Intel Xeon).", "r²SCAN+rVV10 points that relax a cluster, with the search for lower states (first steps chosen on PET-MAD-S v1.6.0, corrected to them), in the DFT code, 2 runs (100 atoms): 3,221 to 3,782 s each on 32 vCPUs (AMD EPYC, Intel Xeon).", "RPBE points that relax a cluster, with the search for lower states (first steps chosen on PET-MAD-S v1.6.0, corrected to them), in the DFT code, 2 runs (100 atoms): 1,086 to 2,182 s each on 32 vCPUs (Intel Xeon).", "PBEsol single points of a cluster lifted off its slab, with the search for lower states, in the DFT code, 2 runs (4 atoms): 68 to 91 s each on 8 vCPUs (AMD EPYC, Intel Xeon)."]}